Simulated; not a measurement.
{"title": "Ordered monolayers of R–COOH (R = pentafluorophenyl) on bare Co(0001)", "method": "Plane-wave PAW DFT in VASP 6.6.1, at 0 K with no vibrations. rev-vdW-DF2 relaxed the structures, and r²SCAN+rVV10, optB88-vdW and BEEF-vdW are single points on those. The three vdW-DFs use VASP's recommended PAW datasets at 500 eV, and r²SCAN+rVV10 harder ones at 600 eV. The single points have real-space projectors, a dipole correction and on a metal a finer mesh of k-points than the relaxations. Smearing is Gaussian, of 0.15 eV on a metal and otherwise 0.03, and energies are extrapolated to none. At each density, rigid molecules with extended chains were packed from random starts, the learned potential PET-MAD-S with D3 relaxed and varied the best of those, and DFT relaxed the lowest few. The free molecule is the lowest of up to four conformers, with its chain extended. Further searches started with a ring lying flat on the face, and at each density also with an upright molecule beside it. That one had to stay bound to the face. The face is a ferromagnet, with collinear spins.", "known_errors": "This kind of calculation missed our marks against measured monolayers, each of which was compared at its measured density, or else at the one with the lowest energy per molecule. For 33 layers the change of work function was off by 0.5 to 0.6 eV (69 to 87%, by the functional), mostly too negative, which is about as poor as guessing one value. Only 8 of those were measured from a clean face, and there rev-vdW-DF2 was off by 0.4 eV (56%). The tilts of 22 were off by 23° (109%), mostly too large. The thicknesses of 13 were off by 18%, and the densities of 18 by 19%, both mostly too small. The energies are unchecked. A second, harder search of 55 random layers found a packing over 0.1 eV lower for 3 of them, by up to 0.3 eV (16%). It moved their changes of work function, which depend strongly on the packing, by about 0.14 eV (12%) on average, and by up to 1.6 eV. Finer k-points moved 16 layers' energies by at most 0.02 eV (0.3% on average). The layer is a perfect crystal with at most three molecules in its cell, on a flat face. So small a cell can space the heads unevenly, which overstates a layer's crowding. A real layer has disordered chains, domains and pinholes, and may rebuild the face, as thiolates do on Cu, Ag and Au by binding adatoms. The search started from the stated form of the head, with acidic protons free to move, so another form may be lower. No barrier to forming the layer, or to its falling apart, was calculated. The energies leave out the entropy that a gas loses on binding, and any solvent, so they don't by themselves say which density forms. ", "face": {"name": "bare Co(0001)", "made": "The slab was cut from the bulk crystal, with 4 atomic layers. The lowest 2 are held at the bulk's places. It keeps the lattice constants of r²SCAN+rVV10, and was relaxed again in each layer's own cell."}, "molecule": {"formula": "C₇HF₅O₂", "smiles": "OC(=O)c1c(F)c(F)c(F)c(F)c1F", "R": "pentafluorophenyl"}, "equation": "R–COOH → RCOO* + ½ H₂", "notation": "* marks what is on the face, and a negative energy is downhill from the clean face and the gas. A tilt is from the face's normal, and the thickness runs from the clean face's highest atom to each molecule's highest, both other than H, and is averaged over the cell's molecules. The change of work function is that of the vacuum level over the face, against that under the slab. The change of moment is the whole cell's spin less the clean slab's, and is uncertain by about 0.2 μB, a third of a thiolate's.", "layers": [{"molecules_per_nm²": 3.81, "area_per_molecule_Å²": 26.3, "molecules_in_the_cell": 2, "k_points": "5×7, and 4×5 in r²SCAN+rVV10", "energy_of_the_equation_per_molecule_eV": {"rev-vdW-DF2": -1.52, "r²SCAN+rVV10": -1.67, "optB88-vdW": -1.8, "BEEF-vdW": -1.2}, "energy_per_area_in_rev-vdW-DF2_eV_per_nm²": -5.8, "change_of_work_function_eV": {"rev-vdW-DF2": 0.15, "r²SCAN+rVV10": 0.07, "optB88-vdW": 0.2, "BEEF-vdW": 0.35}, "change_of_moment_per_molecule_μB": {"rev-vdW-DF2": -0.1, "r²SCAN+rVV10": 0.3, "optB88-vdW": -0.1, "BEEF-vdW": 0.0}, "work_function_of_the_clean_slab_eV": {"rev-vdW-DF2": 5.23, "r²SCAN+rVV10": 5.11, "optB88-vdW": 5.24, "BEEF-vdW": 5.14}, "tilt_of_each_tail_degrees": [2, 3], "thickness_Å": 8.3, "each_molecule's_bonds_to_the_face_Å": ["O–Co 1.96, O–Co 1.98", "O–Co 1.95, O–Co 1.97"], "packings_relaxed_with_the_potential": 80, "DFT's_other_packings_above_it_eV_per_molecule": [0.0, 0.02]}, {"molecules_per_nm²": 3.17, "area_per_molecule_Å²": 31.5, "molecules_in_the_cell": 2, "k_points": "3×8, and 3×6 in r²SCAN+rVV10", "energy_of_the_equation_per_molecule_eV": {"rev-vdW-DF2": -1.45, "r²SCAN+rVV10": -1.58, "optB88-vdW": -1.7, "BEEF-vdW": -1.14}, "energy_per_area_in_rev-vdW-DF2_eV_per_nm²": -4.6, "change_of_work_function_eV": {"rev-vdW-DF2": 0.08, "r²SCAN+rVV10": 0.01, "optB88-vdW": 0.13, "BEEF-vdW": 0.27}, "change_of_moment_per_molecule_μB": {"rev-vdW-DF2": -0.1, "r²SCAN+rVV10": 0.2, "optB88-vdW": -0.1, "BEEF-vdW": 0.0}, "work_function_of_the_clean_slab_eV": {"rev-vdW-DF2": 5.23, "r²SCAN+rVV10": 5.13, "optB88-vdW": 5.24, "BEEF-vdW": 5.14}, "tilt_of_each_tail_degrees": [2, 8], "thickness_Å": 8.2, "each_molecule's_bonds_to_the_face_Å": ["O–Co 1.95, O–Co 1.95", "O–Co 1.96, O–Co 1.96"], "packings_relaxed_with_the_potential": 78, "DFT's_other_packings_above_it_eV_per_molecule": [0.0, 0.0, 0.09]}, {"molecules_per_nm²": 2.72, "area_per_molecule_Å²": 36.8, "molecules_in_the_cell": 2, "k_points": "5×5, and 4×4 in r²SCAN+rVV10", "energy_of_the_equation_per_molecule_eV": {"rev-vdW-DF2": -1.46, "r²SCAN+rVV10": -1.4, "optB88-vdW": -1.52, "BEEF-vdW": -0.49}, "energy_per_area_in_rev-vdW-DF2_eV_per_nm²": -4.0, "change_of_work_function_eV": {"rev-vdW-DF2": 0.77, "r²SCAN+rVV10": 0.73, "optB88-vdW": 0.85, "BEEF-vdW": 1.01}, "change_of_moment_per_molecule_μB": {"rev-vdW-DF2": -1.6, "r²SCAN+rVV10": -0.7, "optB88-vdW": -1.6, "BEEF-vdW": -1.4}, "work_function_of_the_clean_slab_eV": {"rev-vdW-DF2": 5.23, "r²SCAN+rVV10": 5.14, "optB88-vdW": 5.23, "BEEF-vdW": 5.14}, "tilt_of_each_tail_degrees": [90, 2], "thickness_Å": 5.9, "each_molecule's_bonds_to_the_face_Å": ["C–Co 1.99, C–Co 2.01, C–Co 2.01, C–Co 2.02, C–Co 2.02, O–Co 2.02, C–Co 2.05, O–Co 2.07, O–Co 2.15", "O–Co 1.93, O–Co 1.94"], "packings_relaxed_with_the_potential": 55, "doubts": ["Some of these results are doubtful; see the notes after them."], "notes_on_the_results": {"doubts": ["A ring has leant over, and binds the metal through its own carbons, so its values are unlike an upright layer's, which in BEEF-vdW is often the lower."]}}], "between_the_densities": {"molecules_per_nm²_with_the_lowest_energy_per_molecule": {"rev-vdW-DF2": 3.81, "r²SCAN+rVV10": 3.81, "optB88-vdW": 3.81, "BEEF-vdW": 3.81}, "one_density_is_within_0.05_eV_of_the_lowest_in_every_method": true, "energy_of_each_added_molecule_eV": {"from 2.72 to 3.17 per nm²": {"rev-vdW-DF2": -1.4, "r²SCAN+rVV10": -2.7, "optB88-vdW": -2.8, "BEEF-vdW": -5.0}, "from 3.17 to 3.81 per nm²": {"rev-vdW-DF2": -1.9, "r²SCAN+rVV10": -2.1, "optB88-vdW": -2.3, "BEEF-vdW": -1.5}}, "note": "An added molecule's energy is a small difference between two layers, which magnifies their errors several times."}, "structure_of_one_layer": {"molecules_per_nm²": 3.81, "cell_Å": [[-7.39, -4.267, 0.0], [1.232, -6.4, 0.0], [0.0, 0.0, 30.0]], "atoms_Å": ["Co -4.93 -7.11 1.00 held", "Co -3.69 -7.82 3.00 held", "Co -4.93 -7.13 5.06", "Co -3.72 -7.79 7.08", "Co -6.16 -4.98 1.00 held", "Co -4.93 -5.69 3.00 held", "Co -6.17 -4.97 5.01", "Co -4.94 -5.66 6.92", "Co -3.69 -4.98 1.00 held", "Co -2.46 -5.69 3.00 held", "Co -3.70 -4.96 5.03", "Co -2.45 -5.69 6.94", "Co -4.93 -2.84 1.00 held", "Co -3.69 -3.56 3.00 held", "Co -3.68 -9.23 5.07", "Co -3.69 -3.58 7.07", "Co -1.23 -4.98 1.00 held", "Co 0.00 -5.69 3.00 held", "Co -1.24 -4.98 5.01", "Co 0.01 -5.68 6.94", "Co -2.46 -2.84 1.00 held", "Co -1.23 -3.56 3.00 held", "Co -2.49 -2.83 5.06", "Co -1.23 -3.57 6.91", "Co -2.46 -7.11 1.00 held", "Co -2.46 -1.42 3.00 held", "Co -2.47 -7.12 5.07", "Co -1.19 -7.81 7.04", "Co 0.00 -2.84 1.00 held", "Co -6.16 -7.82 3.00 held", "Co 0.01 -2.85 5.03", "Co -6.19 -7.81 7.05", "Co -1.23 -0.71 1.00 held", "Co 0.00 -1.42 3.00 held", "Co -0.02 -7.11 5.03", "Co 0.01 -1.40 6.94", "Co -6.16 -9.24 1.00 held", "Co -6.16 -3.56 3.00 held", "Co -6.16 -9.23 5.03", "Co -4.94 -9.96 6.94", "O 3.46 -3.39 9.04", "C 2.32 -3.38 9.61", "O 1.20 -3.42 9.00", "C 2.28 -3.32 11.10", "C 3.28 -2.66 11.84", "F 4.30 -2.02 11.22", "C 3.26 -2.62 13.23", "F 4.25 -2.00 13.90", "C 2.23 -3.25 13.93", "F 2.21 -3.23 15.27", "C 1.23 -3.93 13.22", "F 0.24 -4.55 13.90", "C 1.26 -3.95 11.83", "F 0.28 -4.64 11.21", "O -2.11 -10.01 9.01", "C -1.52 -9.03 9.58", "O -1.01 -8.03 8.97", "C -1.42 -9.04 11.07", "C -2.39 -9.66 11.87", "F -3.46 -10.27 11.32", "C -2.33 -9.61 13.26", "F -3.32 -10.16 14.00", "C -1.28 -8.96 13.89", "F -1.22 -8.91 15.23", "C -0.29 -8.34 13.12", "F 0.74 -7.71 13.73", "C -0.37 -8.38 11.73", "F 0.64 -7.79 11.05"]}, "run_times": ["rev-vdW-DF2 relaxation of a molecule in VASP, with the learned potential PET-MAD-S choosing the steps, 2 runs (15 atoms): 304 to 451 s each on 32 vCPUs (AMD EPYC).", "single points of a molecule in VASP, in rev-vdW-DF2, optB88-vdW, BEEF-vdW (15 atoms): 378 s on 32 vCPUs (AMD EPYC).", "single points of a molecule in VASP, in r²SCAN+rVV10 (15 atoms): 400 s on 32 vCPUs (AMD EPYC).", "rev-vdW-DF2 relaxation of a molecule in VASP, with the learned potential PET-MAD-S choosing the steps (2 atoms): 160 s on 8 vCPUs (AMD EPYC).", "single points of a molecule in VASP, in rev-vdW-DF2, optB88-vdW, BEEF-vdW (2 atoms): 206 s on 8 vCPUs (AMD EPYC).", "single points of a molecule in VASP, in r²SCAN+rVV10 (2 atoms): 183 s on 8 vCPUs (AMD EPYC).", "search over packings with the learned potential PET-MAD-S and D3, 5 runs (68 to 84 atoms): 283 to 1,156 s each on 32 vCPUs (AMD EPYC, Intel Xeon).", "rev-vdW-DF2 relaxation in VASP, with the learned potential PET-MAD-S choosing the steps, 10 runs (56 to 84 atoms): 1,898 to 22,645 s each on 32 vCPUs (AMD EPYC).", "rev-vdW-DF2 relaxation in VASP, with the learned potential PET-MAD-S choosing the steps, 11 runs (28 to 48 atoms): 3,371 to 10,729 s each on 16 vCPUs (AMD EPYC, Intel Xeon).", "single points in VASP, in rev-vdW-DF2, optB88-vdW, BEEF-vdW, with spin, 12 runs (40 to 84 atoms): 4,794 to 14,166 s each on 32 vCPUs (AMD EPYC, Intel Xeon).", "single points in VASP, in r²SCAN+rVV10, with spin, 5 runs (40 to 76 atoms): 9,529 to 19,055 s each on 32 vCPUs (AMD EPYC, Intel Xeon).", "search over packings with the learned potential PET-MAD-S and D3, 2 runs (42 atoms): 153 to 730 s each on 16 vCPUs (AMD EPYC, Intel Xeon).", "single points in VASP, with no result as it passed its time limit: 39,604 s on 32 vCPUs (AMD EPYC).", "single points in VASP, in r²SCAN+rVV10, with spin (84 atoms): 14,102 s on 60 vCPUs (Intel Xeon)."]}